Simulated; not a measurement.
{"formula": "TlSrIO6", "space_group": "P-31c", "property": "Bader charges", "method": {"name": "r²SCAN, with Bader's analysis of the density", "program": "our DFT code", "known_error": "In our tests on over 100 crystals, our DFT code's and VASP's mean charges of an element differed by 0.01 e in the median, and by about 0.3 e at most, in perchlorates, where our DFT code's match a calculation with all the electrons."}, "notes": ["A Bader charge is not an oxidation state: in a salt it's usually smaller, and in an alloy it also counts how the atoms share the space.", "Our own script averages the atoms' charges, and gives any maximum of the density on a bond between two like atoms of a non-metal or metalloid to those atoms.", "The values leave out spin–orbit coupling.", "The remaining notes are on the crystal's structure and ground state.", "The gap in r²SCAN is typically 20 to 30% too narrow, by our tests."], "structure": {"cell": {"a": 5.546, "c": 10.319}, "sites": [["Tl", "2c", "1/3", "2/3", 0.25], ["Sr", "2b", 0, 0, 0], ["I", "2d", "2/3", "1/3", 0.25], ["O", "12i", 0.0495, 0.3942, 0.6442]], "relaxed_in": "r²SCAN", "starting_structure": "a guess, made by putting other elements into another crystal's structure, and relaxing or resizing it with learned potentials"}, "values": {"mean_charges_e": {"Tl": 1.69, "Sr": 1.72, "I": 3.62, "O": -1.17}, "mean_basin_volumes_Å3": {"Tl": 16.4, "Sr": 18.0, "I": 8.5, "O": 15.8}}, "ground_state": {"method": "r²SCAN", "program": "our DFT code", "energy_above_hull_meV_per_atom": 0, "magnetic_order": "none"}, "run_times": {"this_property": ["Our DFT code, r²SCAN single point with Bader charges (18 atoms, 196 k-points): 38 s on 4 vCPUs (Intel Xeon)."]}}